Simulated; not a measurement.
{"material": "Pmc2₁ InGaN₂(110) [wurtzite (10-10)] on P4₂/mnm MgF₂(101)", "family": "junctions of semiconductors and insulators", "design": {"substrate": "MgF2", "film": "InGaN2", "fit": 1}, "method": "One abrupt interface between two stoichiometric slabs in vacuum, at 0 K, with the film strained to the substrate. Indices are on the axes of each space group's standard setting. Each crystal was relaxed beforehand in r²SCAN+rVV10 in VASP. The learned potential PET-MAD ranked its faces and endings, and with D3 chose the arrangement, and but for magnetic metals and some other magnets set the film's thinning and inner displacements and each slab's far face, which DFT holds as they are. r²SCAN+rVV10 in our DFT code (PAW, 480 eV, dipole correction) relaxed up to 6 Å on each side of the interface, and the same atoms of each slab alone, for up to three pairs of endings. The values are those of the pair with the highest work of separation less the cost of its two cuts, which is the potential's less what the bare slabs gain in DFT. Band edges are those of the unstrained bulk crystals in HSE06, plus any spin–orbit shift from r²SCAN in VASP, lined up by the atoms' potentials in each slab's middle, and followed to the interface along any field there.", "check_against_measurements": {"summary": "The valence offsets were compared with published measurements on 103 pairs, whatever face was measured, and the conduction offsets on 40, many of them derived from measured gaps. They were 0.91 and 0.93 eV off (root mean square). Half of the valence offsets were within 0.38 eV, but 19 missed by over 1 eV, and the worst by 3.9 eV. Sorted afterwards, those with a face that is said to be made neutral by a partly filled plane, or with a warning of a field, did no better than predicting no change, and those with a gap of over 6 eV were about 1.2 eV off. The work and the dipole are unchecked. About a fifth of the library was added after this comparison: most of its magnets, ordered alloys and semimetals, every crystal of over 24 atoms, and those with Pr, Nd or a noble gas.", "properties": {"valence offset": {"bar": "missed, with a mean error in a change of 0.92 eV, against a bar of 0.35 and 1.76 for predicting no change", "least_change_taken_as_resolved": "0.95 eV"}, "conduction offset": {"bar": "missed, with a mean error in a change of 0.70 eV, against a bar of 0.35 and 1.42 for predicting no change", "least_change_taken_as_resolved": "0.95 eV"}}}, "warnings": ["InGaN₂ is a small ordered cell, which stands for a crystal whose mixed atoms are usually disordered. Its gap and band edges may differ from a random one's by a few tenths of an eV.", "Nothing tests how far the two crystals would react in time, or whether this interface could be grown. Other faces, endings or oxygen contents can give very different values."], "substrate": {"formula": "MgF2", "space_group": "P4_2/mnm", "lattice_lengths_A": [4.586, 4.586, 3.027], "face": "(101)", "cells_in_the_ending": 1, "outer_planes_before_relaxing": "F₂, Mg₂ at 0.8 Å, F₂ at 1.5 Å, F₂ at 2.5 Å", "on_the_relaxed_bare_face": "each element's outermost atom lies at a depth of 0.0 Å for F and 0.8 Å for Mg", "hse06_gap_eV": 9.63, "r2scan_rvv10_gap_without_spin_orbit_coupling_eV": 8.14, "spin_orbit_coupling_included": false, "bare_ionisation_energy_eV": 10.64, "bare_electron_affinity_eV": 1.01}, "film": {"formula": "InGaN2", "space_group": "Pmc2_1", "lattice_lengths_A": [3.341, 5.848, 5.45], "face": "(110)", "cells_in_the_ending": 1, "outer_planes_before_relaxing": "InGaN₂, InGaN₂ at 1.0 Å, InGaN₂ at 3.0 Å", "on_the_relaxed_bare_face": "each element's outermost atom lies at a depth of 0.0 Å for N, 0.1 Å for In and 0.3 Å for Ga", "note": "The lattice lengths are the unstrained crystal's, and the bare levels the strained film's.", "hse06_gap_eV": 1.59, "r2scan_rvv10_gap_without_spin_orbit_coupling_eV": 0.82, "spin_orbit_coupling_included": true, "bare_ionisation_energy_eV": 5.93, "bare_electron_affinity_eV": 4.33}, "fit": "2 cells of InGaN₂(110) on 3 of MgF₂(101), with [001] along [10-1], in 75.6 Å² and 272 atoms; the film is strained by +2.1% and +0.8% in the plane and −1.1% along its normal", "values": {"valence_offset_eV": 4.62, "conduction_offset_eV": -3.42, "work_of_separation_J_per_m2": 0.68, "shortest_distance_across_A": 2.03, "interface_dipole_eV": -0.09, "alignment": "straddling (type I), with the lower conduction edge in InGaN₂ and the higher valence edge in InGaN₂"}, "standard_errors": {}, "definitions": {"valence_offset_eV": "The film's valence edge less the substrate's.", "conduction_offset_eV": "The film's conduction edge less the substrate's.", "work_of_separation_J_per_m2": "The energy to part the interface into two relaxed slabs, with the film still strained.", "shortest_distance_across_A": "The shortest distance between an atom of the substrate and one of the film.", "interface_dipole_eV": "How far joining raises the film's levels against the substrate's, from where a common vacuum level puts them."}, "search": ["the learned potential PET-MAD, with D3's dispersion, relaxed 32 placings, and has a work of separation of 0.67 J/m² for this one", "MgF₂ ends, before relaxing and in one cell of its face, in F₂, Mg₂ at 0.8 Å, F₂ at 1.5 Å, F₂ at 2.5 Å", "InGaN₂ ends, before relaxing and in one cell of its face, in InGaN₂, InGaN₂ at 1.0 Å, InGaN₂ at 3.0 Å", "InGaN₂'s indices are on its ordered cell's axes, and its (110) is the (10-10) face of its parent wurtzite"], "other_endings": [], "bonding": "shortest distance across 2.03 Å (Ga–F, the film's atom first); contacts within 1.17 times their covalent radii and 0.7 Å of both atoms' shortest: Ga–F 1.3 per nm² at 2.03 Å, N–Mg 4.0 per nm² at 2.23–2.44 Å, In–F 2.6 per nm² at 2.23–2.29 Å", "structure": {"cell_A": [[0.0, 5.495, 0.0], [-13.759, 0.0, 0.0], [0.0, 0.0, 56.0]], "symbols": "F F Mg Mg F F F F Mg Mg F F F F Mg Mg F F F F Mg Mg F F F F Mg Mg F F F F Mg Mg F F F F Mg Mg F F F F Mg Mg F F F F Mg Mg F F F F Mg Mg F F F F Mg Mg F F F F Mg Mg F F F F Mg Mg F F F F Mg Mg F F F F Mg Mg F F F F Mg Mg F F F F Mg Mg F F F F Mg Mg F F F F Mg Mg F F F F Mg Mg F F F F Mg Mg F F F F Mg Mg F F F F Mg Mg F F F F Mg Mg F F N In Ga N N Ga In N N In Ga N N Ga In N N In Ga N N Ga In N N In Ga N N Ga In N N In Ga N N Ga In N N In Ga N N Ga In N N In Ga N N Ga In N N In Ga N N Ga In N N In Ga N N Ga In N N In Ga N N Ga In N N In Ga N N Ga In N N In Ga N N Ga In N N In Ga N N Ga In N N In Ga N N Ga In N N In Ga N N Ga In N N In Ga N N Ga In N", "substrate_atoms": 144, "positions_from_the_learned_potential_A": [[-7.79, 5.0, 7.05], [-8.26, 2.26, 7.05], [-9.04, 0.72, 7.84], [-7.01, 3.47, 7.84], [-5.99, 1.84, 8.5], [-5.48, 4.58, 8.51], [-7.78, 3.35, 9.63], [-8.27, 0.6, 9.63], [-9.19, 4.5, 10.34], [-6.86, 1.75, 10.34], [-5.98, 0.16, 11.1], [-5.48, 2.9, 11.1], [-7.78, 1.68, 12.11], [-8.27, 4.43, 12.11], [-9.17, 2.84, 12.88], [-6.88, 0.09, 12.88], [-5.97, 4.0, 13.64], [-5.49, 1.25, 13.64], [-7.78, 0.01, 14.64], [-8.27, 2.76, 14.64], [-9.17, 1.17, 15.41], [-6.88, 3.92, 15.41], [-5.97, 2.33, 16.17], [-5.49, 5.08, 16.17], [-7.78, 3.84, 17.17], [-8.27, 1.1, 17.17], [-9.17, 5.0, 17.93], [-6.88, 2.25, 17.93], [-5.97, 0.66, 18.7], [-5.49, 3.41, 18.7], [-7.78, 2.18, 19.69], [-8.27, 4.92, 19.69], [-9.17, 3.33, 20.46], [-6.88, 0.59, 20.46], [-5.99, 4.47, 21.18], [-5.49, 1.75, 21.24], [-7.75, 0.52, 22.24], [-8.28, 3.28, 22.25], [-9.15, 1.68, 22.95], [-6.83, 4.37, 22.94], [-6.0, 2.8, 23.83], [-5.43, 0.06, 23.59], [-7.54, 4.52, 24.76], [-8.34, 1.62, 24.83], [-9.16, 5.39, 25.27], [-6.98, 2.85, 25.73], [-6.08, 1.1, 26.2], [-5.47, 4.01, 26.31], [-3.21, 5.0, 7.05], [-3.68, 2.26, 7.05], [-4.46, 0.72, 7.84], [-2.42, 3.47, 7.84], [-1.4, 1.84, 8.5], [-0.9, 4.58, 8.51], [-3.2, 3.35, 9.63], [-3.68, 0.6, 9.63], [-4.61, 4.5, 10.34], [-2.27, 1.75, 10.34], [-1.4, 0.16, 11.1], [-0.9, 2.9, 11.1], [-3.2, 1.68, 12.11], [-3.68, 4.43, 12.11], [-4.59, 2.84, 12.88], [-2.29, 0.09, 12.88], [-1.39, 4.0, 13.64], [-0.9, 1.25, 13.64], [-3.2, 0.01, 14.64], [-3.68, 2.76, 14.64], [-4.59, 1.17, 15.41], [-2.29, 3.92, 15.41], [-1.39, 2.33, 16.17], [-0.9, 5.08, 16.17], [-3.2, 3.84, 17.17], [-3.68, 1.1, 17.17], [-4.59, 5.0, 17.93], [-2.29, 2.25, 17.93], [-1.39, 0.66, 18.7], [-0.9, 3.41, 18.7], [-3.2, 2.18, 19.69], [-3.68, 4.92, 19.69], [-4.59, 3.33, 20.46], [-2.29, 0.59, 20.46], [-1.42, 4.46, 21.22], [-0.89, 1.74, 21.24], [-3.17, 0.54, 22.26], [-3.72, 3.3, 22.25], [-4.56, 1.72, 23.01], [-2.3, 4.39, 23.02], [-1.42, 2.81, 23.84], [-0.86, 0.06, 23.63], [-3.21, 4.35, 24.84], [-3.72, 1.58, 24.88], [-4.73, 5.45, 25.35], [-2.36, 2.76, 25.81], [-1.26, 1.11, 26.2], [-0.92, 4.03, 26.23], [-12.38, 5.0, 7.05], [-12.85, 2.26, 7.05], [-13.63, 0.72, 7.84], [-11.6, 3.47, 7.84], [-10.57, 1.84, 8.5], [-10.07, 4.58, 8.51], [-12.37, 3.35, 9.63], [-12.86, 0.6, 9.63], [-0.02, 4.5, 10.34], [-11.45, 1.75, 10.34], [-10.57, 0.16, 11.1], [-10.07, 2.9, 11.1], [-12.37, 1.68, 12.11], [-12.85, 4.43, 12.11], [0.0, 2.84, 12.88], [-11.47, 0.09, 12.88], [-10.56, 4.0, 13.64], [-10.08, 1.25, 13.64], [-12.37, 0.01, 14.64], [-12.85, 2.76, 14.64], [0.0, 1.17, 15.41], [-11.47, 3.92, 15.41], [-10.56, 2.33, 16.17], [-10.08, 5.08, 16.17], [-12.37, 3.84, 17.17], [-12.85, 1.1, 17.17], [0.0, 5.0, 17.93], [-11.47, 2.25, 17.93], [-10.56, 0.66, 18.7], [-10.08, 3.41, 18.7], [-12.37, 2.18, 19.69], [-12.85, 4.92, 19.69], [0.0, 3.33, 20.46], [-11.47, 0.59, 20.46], [-10.59, 4.46, 21.21], [-10.05, 1.73, 21.2], [-12.34, 0.53, 22.27], [-12.9, 3.3, 22.26], [-13.75, 1.72, 23.04], [-11.46, 4.36, 23.0], [-10.6, 2.73, 23.73], [-10.03, 0.04, 23.59], [-12.22, 4.27, 24.91], [-12.78, 1.55, 24.88], [-0.01, 5.36, 25.29], [-11.16, 2.66, 25.72], [-10.63, 0.73, 26.2], [-9.59, 3.74, 25.92], [-3.63, 0.1, 48.89], [-3.69, 3.55, 48.83], [-0.32, 3.57, 48.64], [-0.43, 5.36, 48.95], [-1.9, 2.61, 48.18], [-1.96, 0.64, 48.13], [-5.53, 0.66, 48.16], [-5.55, 2.83, 48.02], [-1.92, 0.13, 46.15], [-2.0, 3.45, 46.1], [-5.5, 3.46, 46.08], [-5.6, 5.4, 46.09], [-0.2, 2.65, 45.28], [-0.27, 0.68, 45.21], [-3.8, 0.67, 45.22], [-3.86, 2.86, 45.17], [-0.23, 0.13, 43.31], [-0.29, 3.45, 43.29], [-3.8, 3.44, 43.27], [-3.89, 5.4, 43.21], [-5.37, 2.66, 42.4], [-5.45, 0.7, 42.35], [-2.09, 0.69, 42.33], [-2.15, 2.88, 42.31], [-5.42, 0.13, 40.45], [-5.48, 3.45, 40.42], [-2.11, 3.44, 40.4], [-2.19, 5.4, 40.34], [-3.68, 2.66, 39.54], [-3.76, 0.7, 39.48], [-0.4, 0.69, 39.46], [-0.46, 2.88, 39.44], [-3.72, 0.13, 37.58], [-3.78, 3.45, 37.55], [-0.42, 3.44, 37.53], [-0.5, 5.4, 37.48], [-1.98, 2.66, 36.67], [-2.07, 0.7, 36.61], [-5.58, 0.69, 36.6], [-5.65, 2.88, 36.57], [-2.03, 0.13, 34.71], [-2.09, 3.45, 34.68], [-5.6, 3.44, 34.67], [-5.69, 5.4, 34.61], [-0.29, 2.66, 33.8], [-0.38, 0.7, 33.75], [-3.89, 0.69, 33.73], [-3.95, 2.88, 33.7], [-0.3, 0.1, 31.86], [-0.37, 3.4, 31.78], [-3.96, 3.44, 31.82], [-4.01, 5.4, 31.76], [-5.47, 2.67, 30.83], [-5.57, 0.71, 30.94], [-2.17, 0.7, 30.99], [-2.33, 2.86, 30.98], [-5.47, 0.09, 29.03], [-5.48, 3.42, 28.7], [-2.21, 3.39, 29.07], [-2.31, 5.34, 28.97], [-3.59, 2.6, 27.93], [-3.82, 0.84, 28.46], [-0.52, 0.75, 28.27], [-0.53, 2.75, 28.65], [-10.51, 0.1, 48.89], [-10.57, 3.55, 48.83], [-7.2, 3.57, 48.64], [-7.31, 5.36, 48.95], [-8.77, 2.61, 48.18], [-8.84, 0.64, 48.13], [-12.41, 0.66, 48.16], [-12.43, 2.83, 48.02], [-8.8, 0.13, 46.15], [-8.88, 3.45, 46.1], [-12.38, 3.46, 46.08], [-12.48, 5.4, 46.09], [-7.08, 2.65, 45.28], [-7.15, 0.68, 45.21], [-10.68, 0.67, 45.22], [-10.74, 2.86, 45.17], [-7.11, 0.13, 43.31], [-7.17, 3.45, 43.29], [-10.68, 3.44, 43.27], [-10.77, 5.4, 43.21], [-12.25, 2.66, 42.4], [-12.33, 0.7, 42.35], [-8.97, 0.69, 42.33], [-9.03, 2.88, 42.31], [-12.3, 0.13, 40.45], [-12.35, 3.45, 40.42], [-8.99, 3.44, 40.4], [-9.07, 5.4, 40.34], [-10.56, 2.66, 39.54], [-10.64, 0.7, 39.48], [-7.28, 0.69, 39.46], [-7.34, 2.88, 39.44], [-10.6, 0.13, 37.58], [-10.66, 3.45, 37.55], [-7.29, 3.44, 37.53], [-7.38, 5.4, 37.48], [-8.86, 2.66, 36.67], [-8.95, 0.7, 36.61], [-12.46, 0.69, 36.6], [-12.53, 2.88, 36.57], [-8.91, 0.13, 34.71], [-8.97, 3.45, 34.68], [-12.48, 3.44, 34.67], [-12.57, 5.4, 34.61], [-7.17, 2.66, 33.8], [-7.26, 0.7, 33.75], [-10.77, 0.69, 33.73], [-10.83, 2.88, 33.7], [-7.21, 0.12, 31.84], [-7.26, 3.42, 31.75], [-10.73, 3.43, 31.81], [-10.83, 5.4, 31.72], [-12.28, 2.64, 31.01], [-12.41, 0.71, 30.93], [-9.05, 0.7, 30.85], [-9.12, 2.89, 30.76], [-12.35, 0.09, 28.99], [-12.39, 3.43, 29.0], [-9.11, 3.42, 28.76], [-9.12, 5.4, 28.75], [-10.73, 2.67, 27.99], [-10.74, 0.82, 28.24], [-7.26, 0.8, 28.14], [-7.45, 2.88, 27.91]], "relaxed_positions_A": [[-7.79, 5.0, 7.05], [-8.26, 2.26, 7.05], [-9.04, 0.72, 7.84], [-7.01, 3.47, 7.84], [-5.99, 1.84, 8.5], [-5.48, 4.58, 8.51], [-7.78, 3.35, 9.63], [-8.27, 0.6, 9.63], [-9.19, 4.5, 10.34], [-6.86, 1.75, 10.34], [-5.98, 0.16, 11.1], [-5.48, 2.9, 11.1], [-7.78, 1.68, 12.11], [-8.27, 4.43, 12.11], [-9.17, 2.84, 12.88], [-6.88, 0.09, 12.88], [-5.97, 4.0, 13.64], [-5.49, 1.25, 13.64], [-7.78, 0.01, 14.64], [-8.27, 2.76, 14.64], [-9.17, 1.17, 15.41], [-6.88, 3.92, 15.41], [-5.97, 2.33, 16.17], [-5.49, 5.08, 16.17], [-7.78, 3.84, 17.17], [-8.27, 1.1, 17.17], [-9.17, 5.0, 17.93], [-6.88, 2.25, 17.93], [-5.97, 0.66, 18.7], [-5.49, 3.41, 18.7], [-7.78, 2.18, 19.69], [-8.27, 4.92, 19.69], [-9.17, 3.33, 20.46], [-6.88, 0.59, 20.46], [-6.0, 4.46, 21.18], [-5.48, 1.75, 21.24], [-7.75, 0.51, 22.24], [-8.28, 3.28, 22.24], [-9.15, 1.68, 22.96], [-6.83, 4.37, 22.95], [-6.0, 2.79, 23.83], [-5.42, 0.06, 23.58], [-7.55, 4.52, 24.77], [-8.35, 1.62, 24.84], [-9.17, 5.39, 25.29], [-7.0, 2.85, 25.74], [-6.1, 1.08, 26.2], [-5.48, 4.0, 26.31], [-3.21, 5.0, 7.05], [-3.68, 2.26, 7.05], [-4.46, 0.72, 7.84], [-2.42, 3.47, 7.84], [-1.4, 1.84, 8.5], [-0.9, 4.58, 8.51], [-3.2, 3.35, 9.63], [-3.68, 0.6, 9.63], [-4.61, 4.5, 10.34], [-2.27, 1.75, 10.34], [-1.4, 0.16, 11.1], [-0.9, 2.9, 11.1], [-3.2, 1.68, 12.11], [-3.68, 4.43, 12.11], [-4.59, 2.84, 12.88], [-2.29, 0.09, 12.88], [-1.39, 4.0, 13.64], [-0.9, 1.25, 13.64], [-3.2, 0.01, 14.64], [-3.68, 2.76, 14.64], [-4.59, 1.17, 15.41], [-2.29, 3.92, 15.41], [-1.39, 2.33, 16.17], [-0.9, 5.08, 16.17], [-3.2, 3.84, 17.17], [-3.68, 1.1, 17.17], [-4.59, 5.0, 17.93], [-2.29, 2.25, 17.93], [-1.39, 0.66, 18.7], [-0.9, 3.41, 18.7], [-3.2, 2.18, 19.69], [-3.68, 4.92, 19.69], [-4.59, 3.33, 20.46], [-2.29, 0.59, 20.46], [-1.43, 4.46, 21.22], [-0.88, 1.74, 21.24], [-3.16, 0.54, 22.26], [-3.72, 3.3, 22.25], [-4.56, 1.72, 23.02], [-2.3, 4.38, 23.03], [-1.43, 2.8, 23.84], [-0.85, 0.05, 23.63], [-3.22, 4.35, 24.84], [-3.72, 1.57, 24.88], [-4.74, 5.44, 25.35], [-2.38, 2.76, 25.84], [-1.26, 1.12, 26.21], [-0.95, 4.04, 26.23], [-12.38, 5.0, 7.05], [-12.85, 2.26, 7.05], [-13.63, 0.72, 7.84], [-11.6, 3.47, 7.84], [-10.57, 1.84, 8.5], [-10.07, 4.58, 8.51], [-12.37, 3.35, 9.63], [-12.86, 0.6, 9.63], [-0.02, 4.5, 10.34], [-11.45, 1.75, 10.34], [-10.57, 0.16, 11.1], [-10.07, 2.9, 11.1], [-12.37, 1.68, 12.11], [-12.85, 4.43, 12.11], [0.0, 2.84, 12.88], [-11.47, 0.09, 12.88], [-10.56, 4.0, 13.64], [-10.08, 1.25, 13.64], [-12.37, 0.01, 14.64], [-12.85, 2.76, 14.64], [0.0, 1.17, 15.41], [-11.47, 3.92, 15.41], [-10.56, 2.33, 16.17], [-10.08, 5.08, 16.17], [-12.37, 3.84, 17.17], [-12.85, 1.1, 17.17], [0.0, 5.0, 17.93], [-11.47, 2.25, 17.93], [-10.56, 0.66, 18.7], [-10.08, 3.41, 18.7], [-12.37, 2.18, 19.69], [-12.85, 4.92, 19.69], [0.0, 3.33, 20.46], [-11.47, 0.59, 20.46], [-10.6, 4.45, 21.21], [-10.05, 1.73, 21.2], [-12.34, 0.53, 22.27], [-12.9, 3.3, 22.26], [-13.74, 1.72, 23.04], [-11.46, 4.36, 23.01], [-10.61, 2.72, 23.72], [-10.02, 0.03, 23.6], [-12.23, 4.27, 24.92], [-12.78, 1.55, 24.88], [-0.01, 5.37, 25.31], [-11.17, 2.65, 25.72], [-10.65, 0.71, 26.21], [-9.58, 3.71, 25.9], [-3.62, 0.1, 48.89], [-3.69, 3.54, 48.83], [-0.31, 3.57, 48.64], [-0.43, 5.35, 48.96], [-1.89, 2.61, 48.19], [-1.96, 0.64, 48.13], [-5.52, 0.65, 48.17], [-5.54, 2.82, 48.02], [-1.91, 0.12, 46.16], [-2.0, 3.44, 46.11], [-5.49, 3.45, 46.08], [-5.6, 5.39, 46.09], [-0.19, 2.64, 45.28], [-0.27, 0.67, 45.22], [-3.79, 0.66, 45.23], [-3.85, 2.86, 45.18], [-0.22, 0.13, 43.32], [-0.28, 3.44, 43.29], [-3.79, 3.44, 43.28], [-3.88, 5.4, 43.22], [-5.36, 2.65, 42.41], [-5.45, 0.7, 42.35], [-2.08, 0.68, 42.34], [-2.15, 2.87, 42.31], [-5.41, 0.13, 40.45], [-5.47, 3.44, 40.42], [-2.1, 3.44, 40.41], [-2.19, 5.4, 40.35], [-3.67, 2.65, 39.54], [-3.76, 0.7, 39.49], [-0.39, 0.68, 39.47], [-0.45, 2.87, 39.44], [-3.72, 0.13, 37.58], [-3.78, 3.44, 37.56], [-0.41, 3.44, 37.54], [-0.49, 5.4, 37.48], [-1.98, 2.65, 36.68], [-2.06, 0.7, 36.62], [-5.58, 0.68, 36.6], [-5.64, 2.87, 36.58], [-2.03, 0.13, 34.72], [-2.08, 3.44, 34.69], [-5.6, 3.44, 34.67], [-5.68, 5.4, 34.61], [-0.28, 2.65, 33.81], [-0.37, 0.7, 33.75], [-3.89, 0.68, 33.73], [-3.95, 2.87, 33.71], [-0.29, 0.09, 31.86], [-0.37, 3.39, 31.78], [-3.97, 3.43, 31.83], [-4.01, 5.39, 31.76], [-5.46, 2.66, 30.83], [-5.57, 0.71, 30.95], [-2.17, 0.69, 31.0], [-2.33, 2.86, 31.0], [-5.47, 0.08, 29.05], [-5.48, 3.43, 28.7], [-2.22, 3.4, 29.08], [-2.31, 5.34, 28.97], [-3.6, 2.6, 27.95], [-3.82, 0.85, 28.48], [-0.52, 0.75, 28.29], [-0.53, 2.75, 28.66], [-10.5, 0.1, 48.89], [-10.57, 3.54, 48.83], [-7.19, 3.57, 48.64], [-7.31, 5.35, 48.96], [-8.77, 2.61, 48.19], [-8.84, 0.64, 48.13], [-12.4, 0.65, 48.17], [-12.42, 2.82, 48.02], [-8.79, 0.12, 46.16], [-8.88, 3.44, 46.11], [-12.37, 3.45, 46.08], [-12.47, 5.39, 46.09], [-7.07, 2.64, 45.28], [-7.15, 0.67, 45.22], [-10.67, 0.66, 45.23], [-10.73, 2.86, 45.18], [-7.1, 0.13, 43.32], [-7.16, 3.44, 43.29], [-10.67, 3.44, 43.28], [-10.76, 5.4, 43.22], [-12.24, 2.65, 42.41], [-12.33, 0.7, 42.35], [-8.96, 0.68, 42.34], [-9.03, 2.87, 42.31], [-12.29, 0.13, 40.45], [-12.35, 3.44, 40.42], [-8.98, 3.44, 40.41], [-9.07, 5.4, 40.35], [-10.55, 2.65, 39.54], [-10.63, 0.7, 39.49], [-7.27, 0.68, 39.47], [-7.33, 2.87, 39.44], [-10.6, 0.13, 37.58], [-10.66, 3.44, 37.56], [-7.29, 3.44, 37.54], [-7.37, 5.4, 37.48], [-8.86, 2.65, 36.68], [-8.94, 0.7, 36.62], [-12.46, 0.68, 36.6], [-12.52, 2.87, 36.58], [-8.9, 0.13, 34.72], [-8.96, 3.44, 34.69], [-12.48, 3.44, 34.67], [-12.56, 5.4, 34.61], [-7.16, 2.65, 33.81], [-7.25, 0.7, 33.75], [-10.76, 0.68, 33.73], [-10.83, 2.87, 33.71], [-7.22, 0.12, 31.84], [-7.25, 3.41, 31.76], [-10.73, 3.43, 31.81], [-10.82, 5.39, 31.73], [-12.28, 2.63, 31.02], [-12.41, 0.71, 30.93], [-9.05, 0.69, 30.84], [-9.12, 2.88, 30.77], [-12.36, 0.1, 28.99], [-12.39, 3.44, 29.0], [-9.11, 3.42, 28.76], [-9.12, 5.41, 28.74], [-10.73, 2.67, 27.99], [-10.74, 0.82, 28.24], [-7.26, 0.8, 28.15], [-7.45, 2.87, 27.93]], "largest_force_eV_per_A": 0.068}, "run_times": ["structure search with the learned potential PET-MAD and D3 (272 atoms): 492 s on 16 vCPUs (AMD EPYC).", "r²SCAN+rVV10 potentials and edges of a bulk crystal in our DFT code, 2 runs (6 to 8 atoms): 3 to 4 s each on 16 vCPUs (AMD EPYC).", "HSE06 band edges of a bulk crystal in our DFT code, 2 runs (6 to 8 atoms): 5 to 22 s each on 16 vCPUs (AMD EPYC, Intel Xeon).", "r²SCAN+rVV10 relaxation of a slab in our DFT code, 3 runs (128 to 272 atoms): 138 to 1,071 s each on 16 vCPUs (AMD EPYC).", "r²SCAN+rVV10 single point of a slab in our DFT code, 3 runs (128 to 272 atoms): 84 to 330 s each on 16 vCPUs (AMD EPYC)."]}